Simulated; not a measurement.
{"material": "P6₃/mmc Ti₃Al(10-10) on P6₃/mmc MoTe₂(0001)", "family": "metals on semiconductors and insulators", "design": {"substrate": "MoTe2", "film": "Ti3Al", "fit": 1}, "method": "One abrupt interface between two stoichiometric slabs in vacuum, at 0 K, with the film strained to the substrate. Indices are on the axes of each space group's standard setting. Each crystal was relaxed beforehand in r²SCAN+rVV10 in VASP. The learned potential PET-MAD ranked its faces and endings, and with D3 chose the arrangement, and but for magnetic metals and some other magnets set the film's thinning and inner displacements and each slab's far face, which DFT holds as they are. r²SCAN+rVV10 in our DFT code (PAW, 480 eV, dipole correction) relaxed up to 6 Å on each side of the interface, and the same atoms of each slab alone, for up to three pairs of endings. The values are those of the pair with the highest work of separation less the cost of its two cuts, which is the potential's less what the bare slabs gain in DFT. Band edges are those of the unstrained bulk crystals in HSE06, plus any spin–orbit shift from r²SCAN in VASP, lined up by the atoms' potentials in each slab's middle, and followed to the interface along any field there.", "check_against_measurements": {"summary": "The barriers were compared with published measurements on 249 pairs, whatever face was measured and with a pair's two barriers related by its measured gap, and were 0.45 eV off for electrons and 0.53 for holes (root mean square), with the largest misses on wide gaps. Their differences between two substrates under one metal beat predicting none, though for electrons only narrowly without the gaps of over 5 eV, but those between two metals on one substrate didn't: they were 0.44 eV off against 0.38, though 70% of those measured at 0.2 eV or more had the right sign. The works were compared with those of 62 pairs, mostly from liquid drops on ceramics or glass and then raised by 28% (the median by which the solid metals' calculated surface energies exceed their liquids' measured surface tensions), and were 0.76 J/m² too high on average, most of all on nitrides, SiC and diamond, and their differences were worse than predicting none (1.04 against 0.54 J/m²). The dipole is unchecked. Where two metals' barriers were calculated to differ by 0.65 eV or more, the measured difference was typically a third of that, so a ranking of metals is the calculation's, and may not hold in real contacts. The 25 electron barriers that were calculated at 0.6 eV or less, with 1.5 eV or more for holes, were 0.5 eV too low on average. About a fifth of the library was added after this comparison: most of its magnets, ordered alloys and semimetals, every crystal of over 24 atoms, and those with Pr, Nd or a noble gas. Eleven electron barriers with those metals, seven of them Cr's, were then 0.77 eV off, or 0.43 without Cr on BN, which was 2.2 eV too low. Three more were stopped unfinished.", "properties": {"electron barrier": {"bar": "missed, with an error in a change of substrate of 0.63 eV, against a bar of 0.40 and 1.31 for predicting no change", "least_change_taken_as_resolved": "0.65 eV"}, "hole barrier": {"bar": "missed, with an error in a change of substrate of 0.80 eV, against a bar of 0.40 and 1.71 for predicting no change", "least_change_taken_as_resolved": "0.8 eV"}}, "failed": {"a barrier's change between two metals on one substrate": "an error of 0.44 eV, against a bar of 0.40 and 0.38 for predicting no change", "work of separation": "an error in a change of 1.04 J/m², against a bar of 0.45 and 0.54 for predicting no change"}}, "known_limit": "Against measurements of liquid metals on crystals with a gap, this method's works of separation did worse than predicting no change. They are those of ideal, clean faces, and can be many times the measured ones, above all on diamond, SiC and nitrides.", "warnings": ["Nothing tests how far the two crystals would react in time, or whether this interface could be grown. Other faces, endings or oxygen contents can give very different values."], "substrate": {"formula": "MoTe2", "space_group": "P6_3/mmc", "lattice_lengths_A": [3.546, 3.546, 14.239], "face": "(0001)", "cells_in_the_ending": 1, "outer_planes_before_relaxing": "Te, Mo at 1.8 Å", "on_the_relaxed_bare_face": "each element's outermost atom lies at a depth of 0.0 Å for Te and 1.8 Å for Mo", "hse06_gap_eV": 1.21, "r2scan_rvv10_gap_without_spin_orbit_coupling_eV": 0.9, "spin_orbit_coupling_included": true, "bare_ionisation_energy_eV": 5.14, "bare_electron_affinity_eV": 3.93}, "film": {"formula": "Ti3Al", "space_group": "P6_3/mmc", "lattice_lengths_A": [5.74, 5.74, 4.624], "face": "(10-10)", "cells_in_the_ending": 1, "outer_planes_before_relaxing": "Ti₂, TiAl at 0.8 Å, TiAl at 2.5 Å", "on_the_relaxed_bare_face": "each element's outermost atom lies at a depth of 0.0 Å for Ti and 0.6 Å for Al", "note": "The lattice lengths are the unstrained crystal's, and the bare levels the strained film's.", "bare_work_function_eV": 3.57}, "fit": "4 cells of Ti₃Al(10-10) on 10 of MoTe₂(0001), with [0001] along [5-4-10], in 108.9 Å² and 216 atoms; the film is strained by +4.2% and −1.6% in the plane and −0.9% along its normal", "values": {"electron_barrier_eV": 0.43, "hole_barrier_eV": 0.78, "work_of_separation_J_per_m2": 1.35, "shortest_distance_across_A": 2.67, "interface_dipole_eV": -0.79}, "standard_errors": {}, "definitions": {"electron_barrier_eV": "The substrate's conduction edge less the Fermi level.", "hole_barrier_eV": "The Fermi level less the substrate's valence edge.", "work_of_separation_J_per_m2": "The energy to part the interface into two relaxed slabs, with the film still strained.", "shortest_distance_across_A": "The shortest distance between an atom of the substrate and one of the film.", "interface_dipole_eV": "How far joining raises the film's levels against the substrate's, from where a common vacuum level puts them."}, "search": ["the learned potential PET-MAD, with D3's dispersion, relaxed 32 placings of 2 pairs of endings, and has a work of separation of 1.66 J/m² for this one", "MoTe₂ ends, before relaxing and in one cell of its face, in Te, Mo at 1.8 Å", "Ti₃Al ends, before relaxing and in one cell of its face, in Ti₂, TiAl at 0.8 Å, TiAl at 2.5 Å"], "other_endings": ["in the same DFT with Ti₃Al ending in TiAl, Ti₂ at 0.8 Å, Ti₂ at 2.5 Å, which ranks 0.20 J/m² behind: electron barrier 0.40 eV, hole barrier 0.81 eV, dipole −0.02 eV and work of separation 1.07 J/m², with a bare work function of 4.31 eV for Ti₃Al and Al–Te nearest across (its joined cell's furthest atom, of Te, moved 0.36 Å)"], "bonding": "shortest distance across 2.67 Å (Ti–Te, the film's atom first); contacts within 1.17 times their covalent radii and 0.7 Å of both atoms' shortest: Ti–Te 22.0 per nm² at 2.67–3.34 Å", "structure": {"cell_A": [[-1.773, 9.212, 0.0], [-10.637, -6.142, 0.0], [0.0, 0.0, 53.76]], "symbols": "Te Mo Te Te Mo Te Te Mo Te Te Mo Te Te Mo Te Te Mo Te Te Mo Te Te Mo Te Te Mo Te Te Mo Te Te Mo Te Te Mo Te Te Mo Te Te Mo Te Te Mo Te Te Mo Te Te Mo Te Te Mo Te Te Mo Te Te Mo Te Te Mo Te Te Mo Te Te Mo Te Te Mo Te Te Mo Te Te Mo Te Te Mo Te Te Mo Te Te Mo Te Te Mo Te Te Mo Te Te Mo Te Te Mo Te Te Mo Te Te Mo Te Te Mo Te Te Mo Te Te Mo Te Te Mo Te Te Mo Te Ti Ti Al Ti Ti Al Ti Ti Ti Ti Al Ti Ti Al Ti Ti Ti Ti Al Ti Ti Al Ti Ti Ti Ti Al Ti Ti Al Ti Ti Ti Ti Al Ti Ti Al Ti Ti Ti Ti Al Ti Ti Al Ti Ti Ti Ti Al Ti Ti Al Ti Ti Ti Ti Al Ti Ti Al Ti Ti Ti Ti Al Ti Ti Al Ti Ti Ti Ti Al Ti Ti Al Ti Ti Ti Ti Al Ti Ti Al Ti Ti Ti Ti Al Ti Ti Al Ti Ti", "substrate_atoms": 120, "positions_from_the_learned_potential_A": [[-7.1, -2.05, 6.92], [-8.87, -1.02, 8.71], [-7.1, -2.05, 10.5], [-8.86, -1.02, 13.98], [-7.09, -2.05, 15.77], [-8.86, -1.02, 17.57], [-7.09, -2.05, 21.1], [-8.86, -1.02, 22.89], [-7.09, -2.05, 24.69], [-8.8, -0.96, 28.16], [-7.09, -2.2, 29.91], [-8.79, -0.96, 31.61], [-8.87, 1.02, 6.92], [-10.64, 2.05, 8.71], [-8.87, 1.02, 10.5], [-10.64, 2.05, 13.98], [-8.86, 1.02, 15.77], [-10.64, 2.05, 17.57], [-8.86, 1.02, 21.1], [-10.64, 2.05, 22.89], [-8.86, 1.02, 24.69], [-10.62, 2.04, 28.1], [-8.86, 1.21, 29.94], [-10.58, 1.97, 31.98], [-3.55, -2.05, 6.92], [-5.33, -1.02, 8.71], [-3.55, -2.05, 10.5], [-5.32, -1.02, 13.98], [-3.55, -2.05, 15.77], [-5.32, -1.02, 17.57], [-3.55, -2.05, 21.1], [-5.32, -1.02, 22.89], [-3.55, -2.05, 24.69], [-5.29, -0.92, 28.27], [-5.23, 7.17, 29.96], [-5.31, -0.93, 31.59], [-5.32, 1.02, 6.92], [-7.1, 2.05, 8.71], [-5.32, 1.02, 10.5], [-7.09, 2.05, 13.98], [-5.32, 1.02, 15.77], [-7.09, 2.05, 17.57], [-5.32, 1.02, 21.1], [-7.09, 2.05, 22.89], [-5.32, 1.02, 24.69], [-7.06, 2.08, 28.14], [-5.29, 1.31, 30.04], [-7.19, 2.07, 32.03], [-7.1, 4.09, 6.92], [-7.1, -4.09, 8.71], [-7.1, 4.09, 10.5], [-8.86, 5.12, 13.98], [-7.09, 4.09, 15.77], [-8.86, 5.12, 17.57], [-7.09, 4.09, 21.1], [-8.86, 5.12, 22.89], [-7.09, 4.09, 24.69], [-8.87, 5.08, 28.05], [-7.36, 3.98, 29.98], [-7.2, -3.95, 31.95], [-1.78, 1.02, 6.92], [-3.55, 2.05, 8.71], [-1.78, 1.02, 10.5], [-3.55, 2.05, 13.98], [-1.77, 1.02, 15.77], [-3.55, 2.05, 17.57], [-1.77, 1.02, 21.1], [-3.55, 2.05, 22.89], [-1.77, 1.02, 24.69], [-3.49, 1.98, 28.16], [-1.93, 0.85, 30.06], [-3.45, 2.13, 32.03], [-3.55, 4.09, 6.92], [-5.33, 5.12, 8.71], [-3.55, 4.09, 10.5], [-5.32, 5.12, 13.98], [-3.55, 4.09, 15.77], [-5.32, 5.12, 17.57], [-3.55, 4.09, 21.1], [-5.32, 5.12, 22.89], [-3.55, 4.09, 24.69], [-5.37, 5.02, 28.27], [-3.43, 3.95, 29.95], [-5.39, 5.02, 31.56], [-8.87, -5.12, 6.92], [-10.64, -4.09, 8.71], [-8.87, -5.12, 10.5], [-10.64, -4.09, 13.98], [-8.86, -5.12, 15.77], [-10.64, -4.09, 17.57], [-8.86, -5.12, 21.1], [-10.64, -4.09, 22.89], [-8.86, -5.12, 24.69], [-10.65, -4.22, 28.3], [-10.42, 3.95, 29.97], [-10.59, -4.16, 31.55], [-10.64, -2.05, 6.92], [-1.78, 5.12, 8.71], [-10.64, -2.05, 10.5], [-1.77, 5.12, 13.98], [-10.64, -2.05, 15.77], [-1.77, 5.12, 17.57], [-10.64, -2.05, 21.1], [-1.77, 5.12, 22.89], [-10.64, -2.05, 24.69], [-1.76, 5.15, 28.16], [-10.59, -2.0, 29.88], [-1.69, 5.12, 31.64], [-1.78, 7.17, 6.92], [-1.78, -1.02, 8.71], [-1.78, 7.16, 10.5], [-3.55, 8.19, 13.98], [-1.77, 7.17, 15.77], [-3.55, 8.19, 17.57], [-1.77, 7.17, 21.1], [-3.55, 8.19, 22.89], [-1.77, 7.17, 24.69], [-3.51, 8.15, 28.16], [-1.71, 7.25, 29.97], [-3.56, 7.96, 31.94], [-4.55, 2.44, 46.84], [-1.54, 2.87, 46.84], [-3.49, 4.96, 46.21], [-6.37, 4.57, 46.11], [-3.05, 2.66, 44.56], [-10.81, -3.1, 44.49], [-4.97, 4.79, 43.74], [-2.02, 5.13, 43.74], [-1.58, 2.83, 42.04], [-4.53, 2.48, 42.04], [-6.37, 4.58, 41.24], [-3.49, 4.96, 41.23], [-10.81, -3.1, 39.61], [-3.05, 2.66, 39.6], [-2.09, 5.17, 38.81], [-4.89, 4.75, 38.81], [-4.44, 2.43, 37.16], [-1.63, 2.88, 37.14], [-3.5, 4.97, 36.46], [-6.38, 4.54, 36.39], [-3.08, 2.65, 34.77], [-10.81, -3.04, 34.73], [-4.88, 4.8, 34.19], [-2.08, 5.13, 34.26], [-9.43, -2.93, 46.84], [-6.42, -2.5, 46.84], [-8.36, -0.41, 46.21], [-11.25, -0.8, 46.11], [-7.92, -2.71, 44.56], [-5.04, -2.33, 44.49], [-9.84, -0.58, 43.74], [-6.89, -0.24, 43.74], [-6.45, -2.54, 42.04], [-9.41, -2.89, 42.04], [-11.25, -0.8, 41.24], [-8.37, -0.41, 41.23], [-5.05, -2.33, 39.61], [-7.93, -2.72, 39.6], [-6.97, -0.2, 38.81], [-9.77, -0.62, 38.81], [-9.29, -2.94, 37.09], [-6.54, -2.51, 37.11], [-8.35, -0.41, 36.31], [-11.22, -0.77, 36.41], [-7.89, -2.73, 34.66], [-5.02, -2.4, 34.72], [-9.88, -0.53, 34.06], [-6.92, -0.29, 33.93], [-5.44, 7.05, 46.84], [-2.43, 7.48, 46.84], [-2.6, 0.36, 46.21], [-5.48, -0.03, 46.11], [-3.93, 7.27, 44.56], [-11.69, 1.51, 44.49], [-4.08, 0.19, 43.74], [-1.13, 0.53, 43.74], [-2.46, 7.44, 42.04], [-5.42, 7.09, 42.04], [-5.49, -0.03, 41.24], [-2.61, 0.36, 41.23], [-11.69, 1.51, 39.61], [-3.94, 7.26, 39.6], [-1.2, 0.57, 38.81], [-4.01, 0.15, 38.81], [-5.33, 7.06, 37.11], [-2.54, 7.5, 37.14], [-2.59, 0.37, 36.32], [-5.47, -0.07, 36.3], [-3.9, 7.34, 34.7], [-11.75, 1.57, 34.73], [-4.07, 0.12, 33.98], [-1.31, 0.75, 33.76], [-10.31, 1.67, 46.84], [-7.31, 2.11, 46.84], [-9.25, 4.19, 46.21], [-10.36, -5.41, 46.11], [-8.81, 1.89, 44.56], [-5.93, 2.28, 44.49], [-10.73, 4.03, 43.74], [-7.78, 4.37, 43.74], [-7.34, 2.07, 42.04], [-10.29, 1.71, 42.04], [-10.36, -5.4, 41.24], [-9.25, 4.19, 41.23], [-5.93, 2.28, 39.61], [-8.81, 1.89, 39.6], [-7.85, 4.4, 38.81], [-10.66, 3.98, 38.81], [-10.2, 1.69, 37.08], [-7.45, 2.11, 37.08], [-9.27, 4.18, 36.24], [-10.39, -5.38, 36.21], [-8.85, 1.9, 34.53], [-5.88, 2.21, 34.79], [-8.99, -5.09, 33.75], [-7.6, 4.24, 33.95]], "relaxed_positions_A": [[-7.1, -2.05, 6.92], [-8.87, -1.02, 8.71], [-7.1, -2.05, 10.5], [-8.86, -1.02, 13.98], [-7.09, -2.05, 15.77], [-8.86, -1.02, 17.57], [-7.09, -2.05, 21.1], [-8.86, -1.02, 22.89], [-7.09, -2.05, 24.69], [-8.85, -0.97, 28.2], [-7.12, -2.13, 29.97], [-8.85, -0.95, 31.65], [-8.87, 1.02, 6.92], [-10.64, 2.05, 8.71], [-8.87, 1.02, 10.5], [-10.64, 2.05, 13.98], [-8.86, 1.02, 15.77], [-10.64, 2.05, 17.57], [-8.86, 1.02, 21.1], [-10.64, 2.05, 22.89], [-8.86, 1.02, 24.69], [-10.65, 2.03, 28.13], [-8.85, 1.22, 29.95], [-10.59, 1.93, 32.02], [-3.55, -2.05, 6.92], [-5.33, -1.02, 8.71], [-3.55, -2.05, 10.5], [-5.32, -1.02, 13.98], [-3.55, -2.05, 15.77], [-5.32, -1.02, 17.57], [-3.55, -2.05, 21.1], [-5.32, -1.02, 22.89], [-3.55, -2.05, 24.69], [-5.34, -0.9, 28.29], [-5.25, 7.26, 29.99], [-5.33, -0.85, 31.64], [-5.32, 1.02, 6.92], [-7.1, 2.05, 8.71], [-5.32, 1.02, 10.5], [-7.09, 2.05, 13.98], [-5.32, 1.02, 15.77], [-7.09, 2.05, 17.57], [-5.32, 1.02, 21.1], [-7.09, 2.05, 22.89], [-5.32, 1.02, 24.69], [-7.09, 2.08, 28.13], [-5.31, 1.34, 30.01], [-7.21, 2.01, 32.09], [-7.1, 4.09, 6.92], [-7.1, -4.09, 8.71], [-7.1, 4.09, 10.5], [-8.86, 5.12, 13.98], [-7.09, 4.09, 15.77], [-8.86, 5.12, 17.57], [-7.09, 4.09, 21.1], [-8.86, 5.12, 22.89], [-7.09, 4.09, 24.69], [-8.89, 5.11, 28.12], [-7.36, 3.97, 29.99], [-7.22, -3.96, 31.93], [-1.78, 1.02, 6.92], [-3.55, 2.05, 8.71], [-1.78, 1.02, 10.5], [-3.55, 2.05, 13.98], [-1.77, 1.02, 15.77], [-3.55, 2.05, 17.57], [-1.77, 1.02, 21.1], [-3.55, 2.05, 22.89], [-1.77, 1.02, 24.69], [-3.51, 1.99, 28.14], [-1.91, 0.88, 30.04], [-3.48, 2.11, 32.05], [-3.55, 4.09, 6.92], [-5.33, 5.12, 8.71], [-3.55, 4.09, 10.5], [-5.32, 5.12, 13.98], [-3.55, 4.09, 15.77], [-5.32, 5.12, 17.57], [-3.55, 4.09, 21.1], [-5.32, 5.12, 22.89], [-3.55, 4.09, 24.69], [-5.39, 5.09, 28.29], [-3.53, 3.91, 29.97], [-5.42, 5.08, 31.59], [-8.87, -5.12, 6.92], [-10.64, -4.09, 8.71], [-8.87, -5.12, 10.5], [-10.64, -4.09, 13.98], [-8.86, -5.12, 15.77], [-10.64, -4.09, 17.57], [-8.86, -5.12, 21.1], [-10.64, -4.09, 22.89], [-8.86, -5.12, 24.69], [-10.65, -4.23, 28.27], [-10.5, 3.96, 29.97], [-10.62, -4.22, 31.66], [-10.64, -2.05, 6.92], [-1.78, 5.12, 8.71], [-10.64, -2.05, 10.5], [-1.77, 5.12, 13.98], [-10.64, -2.05, 15.77], [-1.77, 5.12, 17.57], [-10.64, -2.05, 21.1], [-1.77, 5.12, 22.89], [-10.64, -2.05, 24.69], [-1.8, 5.13, 28.23], [-10.62, -2.1, 29.93], [-1.74, 5.11, 31.64], [-1.78, 7.17, 6.92], [-1.78, -1.02, 8.71], [-1.78, 7.16, 10.5], [-3.55, 8.19, 13.98], [-1.77, 7.17, 15.77], [-3.55, 8.19, 17.57], [-1.77, 7.17, 21.1], [-3.55, 8.19, 22.89], [-1.77, 7.17, 24.69], [-3.55, 8.16, 28.15], [-1.77, 7.3, 30.0], [-3.59, 7.98, 31.98], [-4.52, 2.44, 46.93], [-1.52, 2.87, 46.94], [-3.46, 4.96, 46.31], [-6.34, 4.57, 46.21], [-3.02, 2.66, 44.65], [-10.78, -3.1, 44.58], [-4.94, 4.79, 43.84], [-1.99, 5.13, 43.84], [-1.55, 2.83, 42.14], [-4.5, 2.48, 42.13], [-6.35, 4.58, 41.34], [-3.47, 4.96, 41.33], [-10.78, -3.1, 39.71], [-3.02, 2.65, 39.7], [-2.06, 5.17, 38.9], [-4.87, 4.75, 38.9], [-4.4, 2.42, 37.23], [-1.62, 2.87, 37.23], [-3.47, 4.96, 36.52], [-6.36, 4.55, 36.43], [-3.0, 2.64, 34.85], [-10.78, -3.05, 34.79], [-4.82, 4.74, 34.2], [-2.06, 5.17, 34.29], [-9.4, -2.93, 46.93], [-6.39, -2.5, 46.94], [-8.34, -0.42, 46.31], [-11.22, -0.8, 46.21], [-7.9, -2.72, 44.65], [-5.02, -2.33, 44.58], [-9.81, -0.58, 43.84], [-6.86, -0.24, 43.84], [-6.42, -2.54, 42.14], [-9.38, -2.89, 42.13], [-11.22, -0.8, 41.34], [-8.34, -0.41, 41.33], [-5.02, -2.33, 39.71], [-7.9, -2.72, 39.7], [-6.94, -0.2, 38.9], [-9.74, -0.62, 38.9], [-9.26, -2.97, 37.19], [-6.52, -2.5, 37.2], [-8.34, -0.42, 36.39], [-11.21, -0.78, 36.49], [-7.86, -2.73, 34.75], [-4.99, -2.4, 34.77], [-9.89, -0.55, 34.12], [-6.91, -0.27, 34.03], [-5.41, 7.05, 46.93], [-2.4, 7.48, 46.94], [-2.58, 0.35, 46.31], [-5.46, -0.04, 46.21], [-3.91, 7.26, 44.65], [-11.66, 1.5, 44.58], [-4.05, 0.18, 43.84], [-1.1, 0.53, 43.84], [-2.43, 7.44, 42.14], [-5.39, 7.09, 42.13], [-5.46, -0.03, 41.34], [-2.58, 0.35, 41.33], [-11.67, 1.51, 39.71], [-3.91, 7.26, 39.7], [-1.18, 0.56, 38.9], [-3.98, 0.14, 38.9], [-5.31, 7.03, 37.21], [-2.52, 7.51, 37.22], [-2.58, 0.35, 36.41], [-5.44, -0.08, 36.39], [-3.91, 7.31, 34.8], [-11.73, 1.56, 34.81], [-4.05, 0.11, 34.07], [-1.23, 0.65, 33.95], [-10.28, 1.67, 46.93], [-7.28, 2.1, 46.94], [-9.22, 4.19, 46.31], [-10.33, -5.41, 46.21], [-8.78, 1.89, 44.65], [-5.9, 2.27, 44.58], [-10.7, 4.02, 43.84], [-7.75, 4.36, 43.84], [-7.31, 2.06, 42.14], [-10.26, 1.71, 42.13], [-10.33, -5.4, 41.34], [-9.23, 4.19, 41.33], [-5.9, 2.27, 39.71], [-8.79, 1.89, 39.7], [-7.83, 4.4, 38.9], [-10.63, 3.98, 38.9], [-10.18, 1.69, 37.18], [-7.42, 2.11, 37.18], [-9.22, 4.19, 36.32], [-10.35, -5.37, 36.33], [-8.8, 1.9, 34.64], [-5.85, 2.21, 34.86], [-8.95, -5.11, 33.84], [-7.54, 4.24, 33.93]], "largest_force_eV_per_A": 0.054}, "run_times": ["structure search with the learned potential PET-MAD and D3 (216 atoms): 290 s on 16 vCPUs (AMD EPYC).", "r²SCAN+rVV10 potentials and edges of a bulk crystal in our DFT code (6 atoms): 4 s on 16 vCPUs (AMD EPYC).", "HSE06 band edges of a bulk crystal in our DFT code (6 atoms): 31 s on 16 vCPUs (Intel Xeon).", "r²SCAN+rVV10 relaxation of a slab in our DFT code, 5 runs (96 to 216 atoms): 98 to 2,569 s each on 16 vCPUs (AMD EPYC, Intel Xeon).", "r²SCAN+rVV10 single point of a slab in our DFT code, 2 runs (216 atoms): 594 to 625 s each on 60 vCPUs (AMD EPYC, Intel Xeon).", "r²SCAN+rVV10 single point of a slab in our DFT code, 3 runs (96 to 120 atoms): 87 to 225 s each on 16 vCPUs (AMD EPYC)."]}